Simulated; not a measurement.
{"formula": "Mg2AlO2(BO3)", "space_group": "Pbam", "property": "lattice thermal conductivity", "of": {"temperature_K": 300}, "method": {"name": "the phonons' Boltzmann equation with three-phonon, four-phonon and isotope scattering, and wave-like tunnelling between branches, on forces from r²SCAN", "program": "The DFT code, phono3py 4.13 and FourPhonon 1.3, with our own scripts for the force constants", "known_error": "In our test of r²SCAN near 300 K on 44 crystals that are bonded in three dimensions, it lay typically 13% above single crystals' measured values and 50% above polycrystals', and one in ten was off by a factor of 2."}, "notes": ["The conductivity is a mean over directions, for the perfect lattice as it is at 0 K, whether or not that survives to this temperature.", "The force constants were fitted to the forces in 40 randomly displaced supercells, with Born charges found by perturbation theory with r²SCAN.", "The strongest bonds set the cubic forces' share, which says little of a loosely held atom.", "The carriers' medians are weighted by the heat that each mode carries, and that of the free path needn't be the product of the other two. These medians follow whichever modes still carry the heat, so more scattering can raise them.", "The carriers' speed along a direction is only its part that way, and the figures that name no direction are of the mean.", "Branches are counted from the lowest at each wavevector.", "The phonons' mesh has 117 wavevectors, and a listed mode's share of the heat is that of all its equivalent wavevectors together. The modes nearest Γ also stand for the longer waves that the mesh misses, so their shares, and those of the lowest frequencies, depend on the mesh.", "Tunnelling between branches is in the conductivity, and is left out of the shares of the heat and of the medians.", "The crystal is taken as perfectly ordered, and any mixing of its elements on one kind of site, as in a solid solution, would usually lower the conductivity, and greatly if their masses differ widely.", "An element's sites are numbered in the order in which the structure lists them.", "Wavevectors q are in the reciprocal axes of the conventional cell.", "The remaining notes are on the crystal's structure and ground state.", "The gap in r²SCAN is typically 20 to 30% too narrow, by our tests."], "structure": {"cell": {"a": 9.192, "b": 12.071, "c": 2.899}, "sites": [["Mg", "2a", 0, 0, 0], ["Mg", "2d", 0, 0.5, 0.5], ["Mg", "4g", 0.0014, 0.2794, 0], ["Al", "4h", 0.2392, 0.8857, 0.5], ["B", "4h", 0.2316, 0.14, 0.5], ["O", "4g", 0.1149, 0.8573, 0], ["O", "4g", 0.1261, 0.4232, 0], ["O", "4h", 0.12, 0.6418, 0.5], ["O", "4h", 0.1545, 0.0412, 0.5], ["O", "4h", 0.1574, 0.24, 0.5]], "relaxed_in": "r²SCAN", "starting_structure": "a guess, made by putting other elements into another crystal's structure, and relaxing or resizing it with learned potentials"}, "values": {"conductivity_W_per_m_K": 19, "conductivity_by_axis_W_per_m_K": {"a": 17, "b": 12, "c": 29}, "isotopically_pure_conductivity_W_per_m_K": 20, "conductivity_in_100_nm_grains_W_per_m_K": 14, "conductivity_by_axis_within_one_100_nm_grain_W_per_m_K": {"a": 11, "b": 8.1, "c": 22}, "frequency_below_which_heat_is_carried_in_100_nm_grains_cm-1": {"50%": 180, "90%": 363}, "percent_of_heat_by_the_lowest_three_branches_in_100_nm_grains": 35, "lattice_thermal_diffusivity_mm2_per_s": 6.6, "isochoric_heat_capacity_MJ_per_m3_K": 2.94, "heat_carriers": {"median_free_path_nm": 32, "median_speed_km_per_s": 5.4, "median_lifetime_ps": 5.2, "percent_of_heat_capacity_that_carries_half_the_heat": 1.7}, "heat_carriers_along_the_best_direction": {"median_speed_km_per_s": 4.2, "median_lifetime_ps": 4.3, "percent_of_heat_capacity_that_carries_half_the_heat": 2.0}, "heat_carriers_along_the_worst_direction": {"median_speed_km_per_s": 4.1, "median_lifetime_ps": 6.9, "percent_of_heat_capacity_that_carries_half_the_heat": 0.44}, "frequency_below_which_heat_is_carried_cm-1": {"50%": 145, "90%": 314}, "percent_of_heat_by_frequency_cm-1": {"0 to 50": 5, "50 to 100": 19, "100 to 150": 27, "150 to 200": 17, "200 to 250": 10, "250 to 300": 10, "300 to 350": 4, "350 to 400": 3, "400 to 450": 2, "over 450": 3}, "percent_of_heat_by_branch": {"1": 19, "2": 14, "3": 11, "4": 7, "5": 5, "6": 8, "7 to 108": 37}, "modes_that_carry_the_most_heat": [{"branch": 1, "at": "q = (1/3, 1/3, 1/13)", "equivalent_wavevectors": 8, "frequency_cm-1": 101, "speed_km_per_s": 5.9, "lifetime_ps": 16, "percent_of_heat": 4.1}, {"branch": 6, "at": "q = (1/3, 0, 0)", "equivalent_wavevectors": 2, "frequency_cm-1": 128, "speed_km_per_s": 10, "lifetime_ps": 13, "percent_of_heat": 3.9}, {"branch": 3, "at": "q = (0, 0, 1/13)", "equivalent_wavevectors": 2, "frequency_cm-1": 87, "speed_km_per_s": 9.6, "lifetime_ps": 18, "percent_of_heat": 3.0}, {"branch": 2, "at": "q = (1/3, 0, 1/13)", "equivalent_wavevectors": 4, "frequency_cm-1": 93, "speed_km_per_s": 6.7, "lifetime_ps": 14, "percent_of_heat": 2.8}, {"branch": 4, "at": "q = (0, 1/3, 1/13)", "equivalent_wavevectors": 4, "frequency_cm-1": 112, "speed_km_per_s": 8.5, "lifetime_ps": 9.8, "percent_of_heat": 2.5}, {"branch": 1, "at": "q = (0, 0, 1/13)", "equivalent_wavevectors": 2, "frequency_cm-1": 36, "speed_km_per_s": 4.3, "lifetime_ps": 67, "percent_of_heat": 2.3}, {"branch": 1, "at": "q = (0, 1/3, 0)", "equivalent_wavevectors": 2, "frequency_cm-1": 36, "speed_km_per_s": 3.9, "lifetime_ps": 71, "percent_of_heat": 2.2}, {"branch": 5, "at": "q = (1/3, 0, 1/13)", "equivalent_wavevectors": 4, "frequency_cm-1": 139, "speed_km_per_s": 8.8, "lifetime_ps": 5.4, "percent_of_heat": 1.7}], "heat_capacity_weighted_anharmonic_linewidth_percent_of_frequency": 0.99, "cubic_forces_at_classical_thermal_displacements_percent_of_harmonic": 12, "four_phonon_percent_of_heat_carrying_phonons_scattering": 5, "tunnelling_percent_of_conductivity": 5}, "ground_state": {"method": "r²SCAN", "program": "dft", "energy_above_hull_meV_per_atom": 3, "magnetic_order": "none"}, "notes_on_the_results": {"notes": ["The conductivity would be 6% higher without four-phonon scattering, and 2% lower in the relaxation-time approximation.", "Our own correction for the longest sound waves, which phono3py's mesh samples poorly, gives 14% of the conductivity.", "The grains' walls are taken to scatter every phonon. The conductivity in grains includes 1.1 W/(m K) of tunnelling, which was calculated again with the walls' scattering added to the modes' widths. The values by axis within one grain include tunnelling.", "Tunnelling isn't calculated again for the mean values without four-phonon scattering and with one isotope of each element, but is held at 1.1 W/(m K).", "By the fitted force constants, the lowest optical mode at Γ is 90 cm⁻¹, moving the atoms mostly along c, with 48% of its kinetic energy on O (13% on O2 and 10% on O4), 36% on Mg (14% on Mg3 and 13% on Mg2) and 15% on Al; and the lowest mode of the waves that double the cell, at q = (0, 1/2, 0), is 54 cm⁻¹, moving the atoms mostly along c, with 48% of its kinetic energy on O (10% on O2), 30% on Mg (15% on Mg3) and 17% on Al. A mode can be low because its atoms are heavy, so these shares needn't show which atom is held most loosely.", "A separate calculation of its harmonic spectrum, by frozen waves, found no imaginary mode at its own wavevectors."]}, "run_times": {"this_property": ["Drawing of randomly displaced supercells: 2 s on 4 vCPUs (AMD EPYC).", "r²SCAN single point, 44 runs: from 5 s (108 atoms, 4 k-points) to 59 s (180 atoms, 2×2×2 k-mesh) on 16 vCPUs, summing to 15 min.", "r²SCAN DFPT permittivity and Born charges with their ground state (36 atoms, 32 k-points, further k-points of its own for the field's response): 28 s on 16 vCPUs (Intel Xeon).", "phono3py and FourPhonon, phonon Boltzmann transport with three-phonon scattering and randomly sampled four-phonon processes, after a fit of force constants to given forces (36 atoms, 117 three-phonon q-points): 7.1 min on 16 vCPUs (AMD EPYC).", "Together these used 5.9 vCPU-hours."]}}